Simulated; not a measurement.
{"formula": "ZrTi6Bi6", "space_group": "P6/mmm", "property": "a calculation that gave no result", "of": {"calculation": "a search for hops in a learned potential", "settings": {"ion": "Bi", "by": "vacancy"}}, "method": {"name": "a search for hops in a learned potential, for the crystal as relaxed in r²SCAN", "program": "UPET 0.3.1, and the DFT code"}, "structure": {"cell": {"a": 5.802, "c": 9.634}, "sites": [["Zr", "1a", 0, 0, 0], ["Ti", "6i", 0.5, 0, 0.2502], ["Bi", "2c", "1/3", "2/3", 0], ["Bi", "2d", "1/3", "2/3", 0.5], ["Bi", "2e", 0, 0, 0.3109]], "relaxed_in": "r²SCAN", "starting_structure": "a guess, made by putting other elements into another crystal's structure, and relaxing or resizing it with learned potentials"}, "ground_state": {"method": "r²SCAN", "program": "dft", "energy_above_hull_meV_per_atom": 0, "magnetic_order": "none"}, "notes_on_the_results": {"notes": ["No barrier is given for Bi by vacancies, since the lowest path that was found between Bi's own sites needs a hop of 3.35 Å, while Ti's lie 2.93 Å from them, so that a cycle of jumps through those, which isn't tried, may be lower. So DFT had no sound path to calculate. The search ran in the learned potential PET-MAD, in a supercell of 78 atoms that repeats every 10.0 Å, with the crystal's lattice held. The vacancy and its saddles were then relaxed again in a cell of 312 atoms (20.1 Å), whose energies are given. The vacancy is lowest at Bi2. It is 0.55 eV higher at Bi1 and 0.98 eV higher at Bi3. Energies are counted from the vacancy's lowest form. The vacancy's lowest hops are one from Bi2 to Bi2, of 3.35 Å along ⟨1 −1 0⟩, with its saddle at 0.75 eV (0.93 in the smaller cell); one from Bi1 to Bi1, of 3.35 Å along ⟨1 −1 0⟩, at 0.98 eV; one from Bi2 to Bi3, of 3.81 Å along ⟨2 −2 1⟩, at 3.03 eV; one from Bi3 to Bi3, of 3.64 Å along c, at 3.37 eV; one from Bi1 to Bi3, of 4.49 Å along ⟨1 −1 1⟩, at 4.97 eV. Of 9 candidate hops, 5 were followed to a saddle. The search dropped 1 of the 9 beforehand, for lying over about 5 eV halfway or for sliding to another resting place. As the potential relaxes them, without DFT, the hops that it followed to a saddle cross the crystal in the ab plane at 0.75 eV, which fails a check and may be far off. That figure doesn't count as a value. Every barrier, place, length and energy here, but the perfect crystal's, comes from structures that the learned potential relaxed and DFT didn't. Within one search, any second potential only recalculates the energies, with no atom moved, and its figures aren't given here."]}, "run_times": {"this_calculation": ["The learned potential PET-MAD, relaxations and nudged elastic bands for a vacancy's hops, then single points of the smaller cell in PET-OMat (77 atoms, at least 5 paths, minima and saddles relaxed again with 311 atoms): 18 min on 16 vCPUs (Intel Xeon)."]}}